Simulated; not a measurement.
{"formula": "Ba4Ti3O10", "space_group": "I4/mmm", "property": "Bader charges", "method": {"name": "r²SCAN, with Bader's analysis of the density", "program": "our DFT code", "known_error": "In our tests on over 100 crystals, our DFT code's and VASP's mean charges of an element differed by 0.01 e in the median, and by about 0.3 e at most, in perchlorates, where our DFT code's match a calculation with all the electrons."}, "notes": ["A Bader charge is not an oxidation state: in a salt it's usually smaller, and in an alloy it also counts how the atoms share the space.", "Our own script averages the atoms' charges, and gives any maximum of the density on a bond between two like atoms of a non-metal or metalloid to those atoms.", "The remaining notes are on the crystal's structure and ground state.", "The gap in r²SCAN is typically 20 to 30% too narrow, by our tests."], "structure": {"cell": {"a": 4.002, "c": 29.332}, "sites": [["Ba", "4e", 0, 0, 0.2987], ["Ba", "4e", 0, 0, 0.4325], ["Ti", "2a", 0, 0, 0], ["Ti", "4e", 0, 0, 0.1373], ["O", "4c", 0, 0.5, 0], ["O", "4e", 0, 0, 0.0679], ["O", "4e", 0, 0, 0.2033], ["O", "8g", 0, 0.5, 0.1369]], "relaxed_in": "r²SCAN", "starting_structure": "a guess, made by putting other elements into another crystal's structure, and relaxing or resizing it with learned potentials"}, "values": {"mean_charges_e": {"Ba": 1.56, "Ti": 2.31, "O": -1.32}, "mean_basin_volumes_Å3": {"Ba": 21.6, "Ti": 7.0, "O": 12.7}}, "ground_state": {"method": "r²SCAN", "program": "our DFT code", "energy_above_hull_meV_per_atom": 7, "magnetic_order": "none"}, "run_times": {"this_property": ["Our DFT code, r²SCAN single point with Bader charges (17 atoms, 243 k-points): 27 s on 4 vCPUs (AMD EPYC)."]}}